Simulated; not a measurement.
{"series": "Ni in place of Fe at the dislocations of Fe", "what_changes": "the dislocation", "about": "These values are gathered from the members' own records, and the series may have further members that aren't given here. A pair of members is compared in the methods that have both. The methods disagree on it if two put it in opposite orders, each by more than any stated margin, and it's otherwise too close to tell if one is within that margin. Signs are counted likewise. A percentage is null where the mean size is within the margin. Agreement between methods doesn't show that they're right.", "quantities": [{"quantity": "the binding energy at the best place found, in eV (positive for attraction)", "methods_and_checks": ["Plane-wave PAW DFT, on periodic arrays of dislocations 1 to 4 nm apart. PBEsol relaxed the structures, or RPBE those of Fe, Co and Ni, and the other methods are single points. This kind of calculation narrowly missed its check against measurements. r²SCAN gave 9 of 13 bindings within a factor of 1.5 (median error 18%), while H in Al, N in Fe, O in Ta and Ag in Al were 36 to 70% too weak. Differences between like cases had 13 of 16 signs right, but a median error of 53%, where 50% was allowed. That covers only the hosts Al, Fe, Ni, Cu, Ag, Ta and W."], "members": [{"member": "1/2⟨111⟩ edge dislocation", "note": "Its record lists doubts.", "RPBE": 0.14, "r²SCAN": 0.09}, {"member": "1/2⟨111⟩ screw dislocation", "note": "Its record lists doubts.", "RPBE": 0.12, "r²SCAN": -0.16}], "agreement": {"margin": 0.03, "r²SCAN against RPBE": {"on_each_member's_sign": {"agree": 1, "disagree": 1}, "on_each_pair's_order": {"agree": 0, "disagree": 0, "too_close_to_tell": 1}, "mean_difference": -0.165, "mean_absolute_difference_as_percent_of_the_mean_size": 126.9, "mean_absolute_difference_in_changes_between_members_as_percent_of_their_mean_size": null}}}]}